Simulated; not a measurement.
{"title": "Electromigration barriers: the Si antisite with a vacancy in CaSi2", "crystal": {"formula": "CaSi2", "structure": "space group R-3m", "space group": "R-3m (166)", "r²SCAN conventional cell's edges in Å, and its angles": [3.869, 3.869, 30.319, 90.0, 90.0, 120.0]}, "method": "Plane-wave PAW DFT in our DFT code, in a periodic cell of 150 sites, at the perfect crystal's lattice at 0 K, with no spin–orbit coupling or zero-point energy. The learned potential PET-MAD proposed the starting structures, and gives none of the values. Structures and vibrations are r²SCAN's, without spin, with 0.25 eV of Gaussian smearing and k-points about 0.21 Å⁻¹ apart. Energies are single points on an interpolated mesh that is three times as fine, extrapolated from 0.15 eV of smearing to none, each with a search for lower electronic and magnetic states at 0.32 Å⁻¹. PBEsol and RPBE take those structures, scaled to their own volumes of the crystal. The smooth cutoff's middle is 360 eV in r²SCAN and 360 eV in the others. Each energy is corrected to zero pressure, by r²SCAN's stress and bulk modulus. In our usual cell, of 96 sites, the defect came too near its own image, so the whole search was repeated in this wider one. Forms or routes that had seemed lower in a narrower cell were then tried in this one by DFT, where they fitted. The runs below include every cell's, and our tests of size began from the usual cells. The chemical potentials, and the isolated defects of its binding energy, come from a bulk cell of 96 sites. The vibrations of form 2, form 3, form 4, form 8, the saddle of hop 11, the saddle of hop 12 and the saddle of hop 14 were run separately, in 148 minutes on an H100, and aren't among its listed runs.", "lab_check": "This method missed its lab check. The main method differed from the measured values of 12 energies of vacancies' formation and migration by 12% on average; 5 elements' activation energies of self-diffusion by 3% on average; 5 elements' diffusion coefficients at high temperatures by a factor of 6.9 on average (all too low); 7 tracers' activation energies in compounds by 27% on average (5 too high); and 4 tracers' diffusion coefficients in compounds by a factor of 110 on average (all too low). Those are in Al, Co, Cu, Mo, MoSi2, Ni2Si, Ni3Al, NiAl, TiAl and W, and we found no firm value for Ru, Rh or Ir. Only the compounds' tracers were outside our limits. Compounds were taken as exactly stoichiometric, though a slight excess of one element can move their energies by more than these misses.", "our_tests": "In r²SCAN, in five or six crystals of high symmetry, cells of over twice the size moved 24 single defects' formation energies by 2% on average (0.13 eV at most), and 10 vacancies' barriers by 2% (0.08 eV). One of those cells' 9 searches for an interstitial missed its lowest form, by 0.2 eV. Denser k-points moved such energies by under 1% on average, and prefactors by up to threefold. A second search, on another potential, repeated 20 of 20 defects' barriers, and VASP's single points differed on 13 by under 1% on average (0.04 eV at most). A search can still miss a lower form or route. ", "about": "As this defect travels it carries 2 Ca atoms the other way and 1 Si atom with it. A migration barrier is the highest saddle of the lowest route found on which the defect advances without end, over the lowest form that has the same atoms, which needn't lie on that route. How much it carries depends on its number too, so the activation energy adds its formation energy, with atoms taken from or given to the bulk. That is an effective energy at 300 °C, with the chemical potentials that the bulk's single defects set at the exact composition. Rates are from classical harmonic transition-state theory, with the forms in equilibrium with each other, and are poor for barriers under about 0.15 eV. All methods use r²SCAN's vibrations of all the free atoms, in which any mode under 1.0 THz counts as that, but for a saddle's unstable one. Diffusion is that of a walk on the listed hops. A hop with no prefactor of its own takes that of r²SCAN's limiting one, and a form with no vibrations of its own takes the entropy of r²SCAN's lowest. The walk's count of parallel paths can be threefold off. The temperatures stand for a working chip, an accelerated test and the hottest step in making its wiring, at zero pressure. The current's force isn't calculated here. Lengths are in Å, volumes in Å³, charges in e and moments in μB. Directions have three indices. Bader charges are rough, and are left out where the program found their basins unstable.", "search": {"about": "The potential tried hops of near atoms of either element into an empty site, and of two in a chain where one alone fell back. The defect had to stay within about 5 Å across, with at most three further misplaced atoms or empty sites. It sought no saddle over 7 eV. r²SCAN screened the likely hops by single points, and refined the lowest routes by climbing-image elastic bands.", "on the potential": {"forms": 380, "elastic bands": 1030}, "in r²SCAN": {"single points": 45, "relaxations": 35, "elastic bands": 51}}, "effective formation energy of its lowest form, eV": {"r²SCAN": 2.62, "PBEsol": 2.11, "RPBE": 2.21, "spread": "0.51 eV, or 22% of their mean size"}, "binding energy of form 1 against its parts far apart (Ca vacancy and Si on Ca's site), in eV, positive if bound": {"r²SCAN": 0.26, "PBEsol": 0.2, "RPBE": 0.22}, "supercell": [[9.6727, 5.5846, -10.1064], [-9.6727, 5.5846, -10.1064], [0.0, 11.1691, 10.1064]], "perfect crystal, in r²SCAN": {"Si": {"mean Bader charge": -0.67, "mean Bader volume": 25.48}, "Ca": {"mean Bader charge": 1.35, "mean Bader volume": 14.6}}, "forms, with energies over each method's lowest": [{"form": 1, "energy, eV": {"r²SCAN": 0.0, "PBEsol": 0.0, "RPBE": 0.0}, "in r²SCAN": {"parts": [{"part": "Ca vacancy", "neighbours": {"Si": "1 at 2.90, 1 at 2.94, 3 at 2.96, 2 at 3.13, 3 at 3.62"}, "neighbours in the perfect cell": {"Si": "3 at 3.01, 4 at 3.10, 3 at 3.61"}, "neighbours' mean Bader charges": {"Si": -0.52}}, {"part": "Si on Ca's site", "neighbours": {"Si": "1 at 2.55, 3 at 2.64"}, "Bader charge": 0.02, "Bader volume": 24.5}], "the parts' distances from each other, from an antisite's lattice site": [5.71], "other atoms far off any site, with that distance": [["Si", 0.77]], "structure": {"elements, in order": "Si101Ca48", "positions": [[3.8647, 11.1667, -0.4252], [3.8739, 11.1718, -9.6939], [-5.8014, 5.5858, -4.57], [-5.8265, 16.7407, -5.741], [0.0058, 11.1672, -0.4225], [-0.007, 11.1658, -9.7001], [-0.0032, 11.1667, -14.6767], [-0.0241, 11.1951, 4.5861], [-1.9319, 16.7508, -10.5105], [-1.9174, 5.6043, 0.4063], [-1.9349, 5.5827, -4.5739], [-1.96, 16.7559, -5.5228], [-1.9374, 14.522, -0.4081], [-1.9399, 14.508, -9.7201], [7.7396, 8.9316, -4.5744], [-1.9317, 3.3496, -5.5221], [5.8025, 14.5236, -0.4039], [-3.8435, 8.9404, 0.4063], [-3.8708, 8.9358, -4.5739], [-3.8797, 8.9121, -15.6297], [-3.9109, 6.6772, -10.5565], [5.7992, 12.2834, 0.3859], [5.8075, 12.2883, -4.5783], [-3.8672, 6.7025, -5.5237], [-5.8033, 10.0486, -10.5146], [3.8562, 15.638, 0.3862], [3.8666, 15.6399, -4.5745], [-5.8032, 10.0551, -5.522], [1.936, 7.8241, -0.4226], [1.9283, 7.8141, -9.7001], [1.9309, 18.9859, -4.5703], [-7.7275, 13.3689, -5.5204], [1.948, 16.7756, -10.5066], [1.9362, 5.592, 0.3953], [1.9401, 5.5707, -4.5699], [1.9222, 16.7543, -5.5261], [1.9344, 14.4899, -0.4284], [1.9386, 14.5311, -9.7], [-7.7385, 8.9384, -4.5703], [1.9215, 3.3348, -5.5266], [0.009, 20.1096, -10.516], [0.0384, 8.9572, 0.441], [-0.0006, 8.9351, -4.5805], [-0.0022, 8.934, -15.6315], [-0.0223, 6.6963, -10.498], [0.0015, 17.8755, -9.6995], [0.0024, 6.707, 5.5688], [0.0017, 6.6917, -5.5268], [7.7641, 6.7022, -10.5066], [-1.927, 12.2837, 0.3952], [-1.9437, 12.298, -4.5697], [-1.9402, 12.2752, -15.6326], [-1.9504, 10.0354, -10.4981], [7.7432, 15.6356, 0.4069], [-1.9286, 10.0515, 5.5687], [-1.9423, 10.0587, -5.5267], [-3.8951, 13.4178, -10.5349], [5.8155, 7.8162, -9.7], [-3.8665, 13.4011, 5.536], [-3.8894, 13.3998, -5.5266], [-3.8777, 11.1832, -0.3954], [-3.8811, 11.1872, -9.7027], [5.7948, 5.5674, -4.5677], [5.817, 16.7492, -5.5187], [-5.8029, 14.5667, -0.4478], [3.8318, 8.9576, 0.4407], [3.8684, 8.933, -4.5848], [3.8698, 8.9345, -15.626], [3.8709, 6.7085, -10.5154], [-5.7999, 12.3228, 0.4284], [-5.8004, 12.2761, -4.556], [3.8685, 6.6924, -5.5291], [-7.697, 6.6789, -10.5546], [1.9352, 12.2425, 0.4409], [1.9323, 12.2865, -4.5847], [1.9342, 12.287, -15.626], [1.9341, 10.052, -10.5076], [-7.7322, 15.6404, 0.4127], [1.9655, 10.0699, 5.3302], [1.9325, 10.051, -5.5375], [0.0077, 4.4532, -0.3954], [0.0097, 15.6175, 0.4037], [-0.0192, 15.6376, -4.5677], [0.0029, 15.6506, -15.6251], [0.0069, 13.401, -10.5153], [0.0338, 2.2187, 0.4284], [-0.007, 13.4106, 5.5504], [-0.0081, 13.4069, -5.529], [5.8142, 10.0567, -10.5025], [-3.8729, 15.6372, 0.4108], [-3.9396, 15.6539, -4.6328], [5.8075, 10.0516, -5.5311], [3.8783, 13.4098, -10.5025], [-5.805, 7.8149, -9.6958], [3.8489, 13.3338, 5.4737], [3.8705, 13.4066, -5.5311], [-1.9049, 7.8356, -0.4291], [-1.9678, 7.7991, -9.6751], [-1.9372, 18.9859, -4.5764], [7.75, 13.4097, -5.51], [-5.8795, 16.7096, -3.1959], [-5.8008, 5.5862, -7.6721], [0.0739, 11.1761, 7.6702], [0.0044, 11.1684, -17.7782], [-1.996, 16.7584, -2.4207], [-1.9318, 5.5706, -7.6767], [-1.9284, 3.3524, -2.4199], [7.7518, 8.9454, -7.6787], [-3.896, 8.8794, -12.5273], [-3.8798, 8.9447, -7.6766], [-3.8593, 6.707, -2.4194], [5.8194, 12.2952, -7.6733], [-5.7991, 10.0566, -2.4198], [3.8845, 15.6435, -7.6787], [-7.6951, 13.4635, -2.4362], [1.9362, 18.9917, -7.6718], [1.9222, 16.7491, -2.418], [1.9307, 5.5764, -7.6773], [1.9528, 3.3022, -2.4179], [-7.7336, 8.9487, -7.6717], [-0.0084, 8.9305, -12.5243], [-0.0085, 8.9304, -7.6797], [0.008, 6.6956, -2.4249], [0.0423, 6.7663, 2.4415], [-1.9447, 12.2776, -12.5245], [-1.9436, 12.2869, -7.6773], [-1.9357, 10.0622, -2.4249], [-1.8571, 10.0563, 2.4413], [-3.9021, 13.4433, -2.4177], [-3.8552, 13.4001, 2.4346], [5.8123, 16.7563, -2.4195], [5.7974, 5.577, -7.6798], [3.8725, 8.9395, -12.5298], [3.872, 8.9326, -7.681], [3.8641, 6.6986, -2.4293], [-5.8454, 12.346, -7.6726], [1.9399, 12.2869, -12.5298], [1.9337, 12.2898, -7.681], [1.933, 10.0512, -2.4362], [0.0066, 15.6429, -12.5259], [-0.0096, 15.6351, -7.6798], [-0.0049, 13.3998, -2.4291], [0.0311, 13.3368, 2.4338], [5.7999, 10.053, -2.4332], [-3.8821, 15.6169, -7.7395], [3.8679, 13.3994, -2.4331], [3.8456, 13.4018, 2.367], [7.7395, 13.4037, -2.4163], [-1.9452, 18.9813, -7.6797]]}}}, {"form": 2, "energy, eV": {"r²SCAN": 0.1, "PBEsol": 0.05, "RPBE": 0.08}, "in r²SCAN": {"parts": ["Ca vacancy", "Si on Ca's site"], "the parts' distances from each other, from an antisite's lattice site": [3.87], "other atoms far off any site, with that distance": [["Si", 0.71]], "its vibrations' entropy over form 1's, with thermal expansion, in k": -0.2, "its share of these defects at 300 °C": 0.14}}, {"form": 3, "energy, eV": {"r²SCAN": 0.13, "PBEsol": 0.07, "RPBE": 0.1}, "in r²SCAN": {"parts": ["Ca vacancy", "Si on Ca's site"], "the parts' distances from each other, from an antisite's lattice site": [3.87], "other atoms far off any site, with that distance": [["Si", 0.7]], "its vibrations' entropy over form 1's, with thermal expansion, in k": 0.4, "its share of these defects at 300 °C": 0.15}}, {"form": 4, "energy, eV": {"r²SCAN": 0.15, "PBEsol": 0.05, "RPBE": 0.11}, "in r²SCAN": {"parts": ["Ca vacancy", "Si on Ca's site"], "the parts' distances from each other, from an antisite's lattice site": [3.87], "other atoms far off any site, with that distance": [["Si", 1.31], ["Si", 1.01]], "its vibrations' entropy over form 1's, with thermal expansion, in k": -1.0, "its share of these defects at 300 °C": 0.02}}, {"form": 5, "energy, eV": {"r²SCAN": 0.28, "PBEsol": 0.21, "RPBE": 0.24}, "in r²SCAN": {"parts": ["Ca vacancy", "Si on Ca's site"], "the parts' distances from each other, from an antisite's lattice site": [6.21], "other atoms far off any site, with that distance": [["Si", 0.66]]}}, {"form": 6, "energy, eV": {"r²SCAN": 0.3, "PBEsol": 0.22, "RPBE": 0.25}, "in r²SCAN": {"parts": ["Ca vacancy", "Si on Ca's site"], "the parts' distances from each other, from an antisite's lattice site": [4.86], "other atoms far off any site, with that distance": [["Si", 0.67]]}}, {"form": 7, "energy, eV": {"r²SCAN": 0.3, "PBEsol": 0.22, "RPBE": 0.24}, "in r²SCAN": {"parts": ["Ca vacancy", "Si on Ca's site"], "the parts' distances from each other, from an antisite's lattice site": [6.21], "other atoms far off any site, with that distance": [["Si", 0.7]]}}, {"form": 8, "energy, eV": {"r²SCAN": 0.3, "PBEsol": 0.17, "RPBE": 0.23}, "in r²SCAN": {"parts": ["Ca vacancy", "Si on Ca's site"], "the parts' distances from each other, from an antisite's lattice site": [3.87], "other atoms far off any site, with that distance": [["Si", 1.34], ["Si", 1.12]], "its vibrations' entropy over form 1's, with thermal expansion, in k": 0.0}}, {"form": 9, "energy, eV": {"r²SCAN": 0.36, "PBEsol": 0.32, "RPBE": 0.31}, "in r²SCAN": {"parts": ["Ca vacancy", "Ca vacancy", {"part": "Si interstitial", "neighbours": {"Si": "1 at 2.36, 1 at 2.54, 2 at 2.67", "Ca": "1 at 2.81"}}], "the parts' distances from each other": [3.87, 2.21, 2.21]}}, {"form": 10, "energy, eV": {"r²SCAN": 0.41, "PBEsol": 0.25, "RPBE": 0.32}, "in r²SCAN": {"parts": ["Ca vacancy", "Si on Ca's site"], "the parts' distances from each other, from an antisite's lattice site": [6.21], "other atoms far off any site, with that distance": [["Si", 1.29], ["Si", 1.02]]}}, {"form": 11, "energy, eV": {"r²SCAN": 0.46, "PBEsol": 0.28, "RPBE": 0.37}, "in r²SCAN": {"parts": ["Ca vacancy", "Si on Ca's site"], "the parts' distances from each other, from an antisite's lattice site": [4.86], "other atoms far off any site, with that distance": [["Si", 1.29], ["Si", 1.0]]}}, {"form": 12, "energy, eV": {"r²SCAN": 0.56, "PBEsol": 0.41, "RPBE": 0.45}, "in r²SCAN": {"parts": ["Ca vacancy", "Si on Ca's site"], "the parts' distances from each other, from an antisite's lattice site": [6.21], "other atoms far off any site, with that distance": [["Si", 1.28], ["Si", 1.1]]}}, {"form": 13, "energy, eV": {"r²SCAN": 0.57, "PBEsol": 0.38, "RPBE": 0.46}, "in r²SCAN": {"parts": ["Ca vacancy", "Si on Ca's site"], "the parts' distances from each other, from an antisite's lattice site": [6.21], "other atoms far off any site, with that distance": [["Si", 1.25], ["Si", 0.98]]}}, {"form": 14, "energy, eV": {"r²SCAN": 0.7, "PBEsol": 0.62, "RPBE": 0.63}, "in r²SCAN": {"parts": ["Ca vacancy", "Ca vacancy", {"part": "Si interstitial", "neighbours": {"Si": "1 at 2.44, 1 at 2.49, 2 at 2.65, 1 at 2.86", "Ca": "1 at 2.83"}}], "the parts' distances from each other": [3.87, 2.13, 2.13]}}, {"form": 15, "energy, eV": {"r²SCAN": 0.73, "PBEsol": 0.74, "RPBE": 0.66}, "in r²SCAN": {"parts": ["Ca vacancy", "Si on Ca's site"], "the parts' distances from each other, from an antisite's lattice site": [3.87], "other atoms far off any site, with that distance": [["Ca", 1.91], ["Si", 0.97]]}}, {"form": 16, "energy, eV": {"r²SCAN": 0.74, "PBEsol": 0.48, "RPBE": 0.64}, "in r²SCAN": {"parts": ["Ca vacancy", "Si on Ca's site"], "the parts' distances from each other, from an antisite's lattice site": [3.87], "other atoms far off any site, with that distance": [["Si", 1.55], ["Si", 0.98]]}}, {"form": 17, "energy, eV": {"r²SCAN": 1.18, "PBEsol": 0.72, "RPBE": 0.98}, "in r²SCAN": {"parts": [{"part": "Si vacancy", "site's multiplicity and symmetry": "6, 3m"}, "Ca vacancy", "Si on Ca's site", {"part": "Si interstitial", "neighbours": {"Si": "1 at 2.35, 1 at 2.50, 1 at 2.56, 1 at 2.63, 1 at 2.99"}}], "dumbbell": "Si and Si share Ca's site, 2.35 Å apart.", "the parts' distances from each other, from an antisite's lattice site": [5.29, 3.61, 3.78, 3.87, 2.76, 1.21], "other atoms far off any site, with that distance": [["Si", 1.18]]}}, {"form": 18, "energy, eV": {"r²SCAN": 1.18, "PBEsol": 0.68, "RPBE": 0.97}, "in r²SCAN": {"parts": [{"part": "Si vacancy", "site's multiplicity and symmetry": "6, 3m"}, "Ca vacancy", "Si on Ca's site", {"part": "Si interstitial", "neighbours": {"Si": "1 at 2.37, 1 at 2.50, 1 at 2.54, 1 at 2.64", "Ca": "1 at 3.08"}}], "dumbbell": "Si and Si share Ca's site, 2.37 Å apart.", "the parts' distances from each other, from an antisite's lattice site": [5.29, 3.61, 3.63, 3.87, 2.39, 1.53], "other atoms far off any site, with that distance": [["Si", 1.02], ["Si", 0.63]]}}, {"form": 19, "energy, eV": {"r²SCAN": 1.38, "PBEsol": 0.88, "RPBE": 1.14}, "in r²SCAN": {"parts": [{"part": "Si vacancy", "site's multiplicity and symmetry": "6, 3m"}, "Ca vacancy", "Si on Ca's site", {"part": "Si interstitial", "neighbours": {"Si": "1 at 2.32, 1 at 2.49, 1 at 2.67, 1 at 2.69, 1 at 3.03", "Ca": "1 at 2.93, 1 at 2.97"}}], "dumbbell": "Si and Si share Ca's site, 2.32 Å apart.", "the parts' distances from each other, from an antisite's lattice site": [4.9, 3.61, 3.65, 6.21, 7.12, 1.22], "other atoms far off any site, with that distance": [["Si", 1.12]]}}, {"form": 20, "energy, eV": {"r²SCAN": 1.57, "PBEsol": 1.44, "RPBE": 1.38}, "in r²SCAN": {"parts": ["Ca vacancy", "Si on Ca's site"], "the parts' distances from each other, from an antisite's lattice site": [6.21], "other atoms far off any site, with that distance": [["Si", 1.83], ["Si", 1.28], ["Si", 0.67]]}}, {"form": 21, "energy, eV": {"r²SCAN": 1.58, "PBEsol": 1.45, "RPBE": 1.38}, "in r²SCAN": {"parts": ["Ca vacancy", "Si on Ca's site"], "the parts' distances from each other, from an antisite's lattice site": [3.87], "other atoms far off any site, with that distance": [["Si", 1.81], ["Si", 1.28], ["Si", 0.68], ["Si", 0.67]]}}, {"form": 22, "energy, eV": {"r²SCAN": 2.92, "PBEsol": 2.72, "RPBE": 2.53}, "in r²SCAN": {"parts": ["Ca vacancy", "Ca vacancy", "Si on Ca's site", {"part": "Ca on Si's site", "site's multiplicity and symmetry": "6, 3m"}, {"part": "Si interstitial", "neighbours": {"Si": "1 at 2.27, 1 at 2.43, 1 at 2.45"}}], "dumbbell": "Si and Si share Ca's site, 2.27 Å apart.", "the parts' distances from each other, from an antisite's lattice site": [5.71, 3.87, 3.1, 4.1, 5.71, 3.1, 4.62, 3.1, 1.57, 2.17], "other atoms far off any site, with that distance": [["Si", 1.46], ["Si", 1.35], ["Ca", 1.01]]}}], "hops, with energies likewise": [{"hop": 1, "from form": 2, "to form": 3, "moves": ["Si goes 0.54 Å"], "saddle, eV": {"r²SCAN": 0.12, "PBEsol": 0.05, "RPBE": 0.1}}, {"hop": 2, "from form": 2, "to form": 4, "moves": ["Si goes 1.26 Å, from Si's site to off the sites"], "saddle, eV": {"r²SCAN": 0.26, "PBEsol": 0.13, "RPBE": 0.2}, "note": "To within 0.15 Å, its saddle is also that of hop 3, and they share its rate in the diffusion."}, {"hop": 3, "from form": 3, "to form": 4, "moves": ["Si goes 1.26 Å, from Si's site to off the sites", "Si goes 0.98 Å, from Ca's site to off the sites"], "saddle, eV": {"r²SCAN": 0.26, "PBEsol": 0.13, "RPBE": 0.2}, "note": "To within 0.15 Å, its saddle is also that of hop 2, and they share its rate in the diffusion."}, {"hop": 4, "from form": 8, "to form": 4, "moves": ["Si goes 1.06 Å"], "saddle, eV": {"r²SCAN": 0.35, "PBEsol": 0.2, "RPBE": 0.27}}, {"hop": 5, "from form": 2, "to form": 9, "moves": ["Si goes 1.55 Å, from Ca's site to off the sites"], "saddle, eV": {"r²SCAN": 0.47, "PBEsol": 0.47, "RPBE": 0.46}}, {"hop": 6, "from form": 7, "to form": 10, "moves": ["Si goes 1.24 Å, from Si's site to off the sites"], "saddle, eV": {"r²SCAN": 0.49, "PBEsol": 0.31, "RPBE": 0.39}}, {"hop": 7, "from form": 11, "to form": 6, "moves": ["Si goes 1.18 Å, from off the sites to Si's site", "Si goes 0.99 Å, from off the sites to Ca's site"], "saddle, eV": {"r²SCAN": 0.52, "PBEsol": 0.32, "RPBE": 0.41}}, {"hop": 8, "from form": 12, "to form": 10, "moves": ["Si goes 1.28 Å"], "saddle, eV": {"r²SCAN": 0.66, "PBEsol": 0.43, "RPBE": 0.54}}, {"hop": 9, "from form": 15, "to form": 2, "moves": ["Ca goes 1.85 Å, from off the sites to Ca's site", "Si goes 1.2 Å along about ⟨100⟩, from off the sites to Ca's site"], "saddle, eV": {"r²SCAN": 0.73, "PBEsol": 0.74, "RPBE": 0.66}}, {"hop": 10, "from form": 2, "to form": 14, "moves": ["Si goes 1.93 Å, from Ca's site to off the sites"], "saddle, eV": {"r²SCAN": 0.76, "PBEsol": 0.7, "RPBE": 0.69}}, {"hop": 11, "from form": 2, "to form": 2, "moves": ["Ca goes 3.64 Å along about ⟨010⟩, from Ca's site to Ca's site"], "saddle, eV": {"r²SCAN": 0.86, "PBEsol": 0.84, "RPBE": 0.79}, "r²SCAN Vineyard prefactor from form 1, THz": 1.5, "note": "To within 0.15 Å, its saddle is also that of hop 12, and they share its rate in the diffusion."}, {"hop": 12, "from form": 3, "to form": 3, "moves": ["Ca goes 3.61 Å along about ⟨010⟩, from Ca's site to Ca's site"], "saddle, eV": {"r²SCAN": 0.86, "PBEsol": 0.84, "RPBE": 0.79}, "r²SCAN Vineyard prefactor from form 1, THz": 1.5, "note": "To within 0.15 Å, its saddle is also that of hop 11, and they share its rate in the diffusion."}, {"hop": 13, "from form": 2, "to form": 15, "moves": ["Ca goes 2.46 Å, from Ca's site to off the sites", "Si goes 1.27 Å, from Ca's site to off the sites"], "saddle, eV": {"r²SCAN": 0.96, "PBEsol": 0.9, "RPBE": 0.85}, "r²SCAN Vineyard prefactor from form 1, THz": 23.0, "note": "To within 0.15 Å, its saddle is also that of this hop in another orientation, and they share its rate in the diffusion."}, {"hop": 14, "from form": 3, "to form": 15, "moves": ["Ca goes 2.39 Å, from Ca's site to off the sites"], "saddle, eV": {"r²SCAN": 1.0, "PBEsol": 0.93, "RPBE": 0.88}, "r²SCAN Vineyard prefactor from form 1, THz": 9.0}, {"hop": 15, "from form": 1, "to form": 1, "moves": ["Si goes 2.42 Å, from Si's site to Ca's site", "Si goes 2.13 Å along about ⟨001⟩, from Ca's site to Si's site"], "saddle, eV": {"r²SCAN": 1.06, "PBEsol": 1.11, "RPBE": 0.99}}, {"hop": 16, "from form": 16, "to form": 18, "moves": ["Si goes 1.63 Å"], "saddle, eV": {"r²SCAN": 1.21, "PBEsol": 0.57, "RPBE": 0.96}}, {"hop": 17, "from form": 18, "to form": 17, "moves": ["Si goes 0.6 Å along about ⟨1-21⟩", "Si goes 0.58 Å"], "saddle, eV": {"r²SCAN": 1.23, "PBEsol": 0.74, "RPBE": 1.03}}, {"hop": 18, "from form": 13, "to form": 19, "moves": ["Si goes 2.06 Å, from Si's site to Si's site", "Si goes 1.38 Å"], "saddle, eV": {"r²SCAN": 1.53, "PBEsol": 1.03, "RPBE": 1.28}}, {"hop": 19, "from form": 7, "to form": 6, "moves": ["Ca goes 3.7 Å along about ⟨110⟩, from Ca's site to Ca's site"], "saddle, eV": {"r²SCAN": 1.53, "PBEsol": 1.37, "RPBE": 1.36}, "note": "To within 0.15 Å, its saddle is also that of hop 20, and they share its rate in the diffusion."}, {"hop": 20, "from form": 5, "to form": 6, "moves": ["Ca goes 3.7 Å along about ⟨100⟩, from Ca's site to Ca's site"], "saddle, eV": {"r²SCAN": 1.53, "PBEsol": 1.37, "RPBE": 1.36}, "note": "To within 0.15 Å, its saddle is also that of hop 19, and they share its rate in the diffusion."}, {"hop": 21, "from form": 20, "to form": 5, "moves": ["Si goes 1.83 Å, from off the sites to Si's site", "Si goes 1.07 Å along about ⟨1-10⟩, from off the sites to Ca's site"], "saddle, eV": {"r²SCAN": 1.66, "PBEsol": 1.53, "RPBE": 1.46}}, {"hop": 22, "from form": 3, "to form": 21, "moves": ["Si goes 1.82 Å, from Si's site to off the sites", "Si goes 1.14 Å along about ⟨210⟩, from Ca's site to off the sites"], "saddle, eV": {"r²SCAN": 1.7, "PBEsol": 1.57, "RPBE": 1.5}}, {"hop": 23, "from form": 11, "to form": 10, "moves": ["Ca goes 3.72 Å along about ⟨100⟩, from Ca's site to Ca's site"], "saddle, eV": {"r²SCAN": 1.71, "PBEsol": 1.46, "RPBE": 1.49}}, {"hop": 24, "from form": 20, "to form": 19, "moves": ["Si goes 2.23 Å"], "saddle, eV": {"r²SCAN": 1.86, "PBEsol": 1.49, "RPBE": 1.55}}, {"hop": 25, "from form": 21, "to form": 17, "moves": ["Si goes 2.21 Å"], "saddle, eV": {"r²SCAN": 1.89, "PBEsol": 1.5, "RPBE": 1.58}}, {"hop": 26, "from form": 6, "to form": 6, "moves": ["Si goes 6.19 Å along about ⟨001⟩, from Ca's site to Ca's site"], "saddle, eV": {"r²SCAN": 2.91, "PBEsol": 3.07, "RPBE": 2.5}}, {"hop": 27, "from form": 22, "to form": 9, "moves": ["Ca goes 2.94 Å along about ⟨-121⟩, from off the sites to Ca's site", "Si goes 2.23 Å, from off the sites to Si's site", "Si goes 1.43 Å, from off the sites to Si's site", "Si goes 0.99 Å"], "saddle, eV": {"r²SCAN": 3.02, "PBEsol": 2.79, "RPBE": 2.6}}, {"hop": 28, "from form": 1, "to form": 22, "moves": ["Ca goes 2.77 Å along about ⟨-221⟩, from Ca's site to off the sites", "Si goes 2.26 Å, from Si's site to off the sites", "Si goes 1.43 Å, from Si's site to off the sites", "Si goes 1.31 Å, from Ca's site to off the sites"], "saddle, eV": {"r²SCAN": 3.18, "PBEsol": 2.78, "RPBE": 2.8}}, {"hop": 29, "from form": 3, "to form": 1, "moves": ["Ca goes 5.7 Å along about ⟨-221⟩, from Ca's site to Ca's site", "Si swings aside and back", "Si swings aside and back", "Si swings aside and back"], "saddle, eV": {"r²SCAN": 3.27, "PBEsol": 2.98, "RPBE": 2.8}}, {"hop": 30, "from form": 16, "to form": 13, "moves": ["Ca goes 4.74 Å along about ⟨001⟩, from Ca's site to Ca's site", "Si goes 1.17 Å"], "saddle, eV": {"r²SCAN": 3.62, "PBEsol": 3.43, "RPBE": 3.17}, "r²SCAN Vineyard prefactor from form 1, THz": 9.2}, {"hop": 31, "from form": 2, "to form": 1, "moves": ["Ca goes 5.66 Å along about ⟨-221⟩, from Ca's site to Ca's site", "Si swings aside and back", "Si swings aside and back", "Si goes 0.61 Å"], "saddle, eV": {"r²SCAN": 3.69, "PBEsol": 3.23, "RPBE": 3.09}}], "directions": {"in the basal plane": {"the hops in one period of r²SCAN's route, each in some orientation and sense": [13, 9, 11, 5, 5, 11], "limiting hop": {"r²SCAN": 13, "PBEsol": 13, "RPBE": 13}, "migration barrier, eV": {"r²SCAN": 0.96, "PBEsol": 0.9, "RPBE": 0.85, "spread": "0.11 eV, or 12% of their mean size"}, "form 1 isn't on this route, whose barrier from its own lowest form is, in eV": {"r²SCAN": 0.86, "PBEsol": 0.85, "RPBE": 0.77}, "activation energy, with its formation, eV": {"r²SCAN": 3.58, "PBEsol": 3.01, "RPBE": 3.06, "spread": "0.57 eV, or 18% of their mean size"}, "r²SCAN migration volume": 6.7, "rates": {"r²SCAN unstable mode, i THz": 2.8, "r²SCAN Vineyard prefactor from form 1, in the fixed cell, THz": 23.0, "prefactor with thermal expansion, as used, THz": 69.0, "log10 of the passages over one such saddle each way, per second, over the number of defects in the lowest form": {"100 °C": {"r²SCAN": 0.9, "PBEsol": 1.7, "RPBE": 2.3, "spread": 1.4}, "300 °C": {"r²SCAN": 5.4, "PBEsol": 5.9, "RPBE": 6.3, "spread": 0.9}, "400 °C": {"r²SCAN": 6.7, "PBEsol": 7.1, "RPBE": 7.5, "spread": 0.8}}}, "log10 of the defect's own diffusion coefficient at 300 °C, in cm²/s": {"r²SCAN": -10.4, "PBEsol": -10.4, "RPBE": -9.8}, "limiting saddle, in r²SCAN": {"moving atoms": [{"element": "Ca", "off the straight line": 0.07, "neighbours": {"Si": "1 at 2.78, 1 at 2.80, 1 at 2.96, 2 at 3.04, 2 at 3.39"}, "Bader charge": 1.39, "Bader volume": 16.0}, {"element": "Si", "off the straight line": 0.55, "neighbours": {"Si": "1 at 2.46, 1 at 2.65, 2 at 2.87, 2 at 3.30", "Ca": "1 at 2.96"}, "Bader charge": -0.12, "Bader volume": 24.6}], "structure": {"elements, in order": "Si101Ca48", "positions": [[3.8713, 11.1729, -0.413], [3.8829, 11.1662, -9.7061], [-5.7991, 5.5869, -4.5537], [-5.7882, 16.75, -5.6993], [0.0011, 11.1675, -0.4107], [-0.0095, 11.1638, -9.7093], [-0.0053, 11.1713, -14.6532], [-0.0076, 11.1903, 4.5986], [-1.9242, 16.7759, -10.5092], [-1.8976, 5.5575, 0.4117], [-1.9366, 5.5995, -4.5857], [-1.9162, 16.7752, -5.5161], [-1.9392, 14.5275, -0.4178], [-1.9285, 14.5213, -9.7239], [7.7368, 8.9413, -4.557], [-2.0231, 3.407, -5.6048], [5.8173, 14.5374, -0.3972], [-3.8566, 8.9334, 0.4006], [-3.87, 8.9511, -4.5529], [-3.8673, 8.9418, -15.6405], [-3.9329, 6.6661, -10.5599], [5.8064, 12.2979, 0.3962], [5.8161, 12.2964, -4.5739], [-3.8731, 6.7203, -5.5094], [-5.8415, 10.0258, -10.526], [3.8744, 15.6573, 0.3917], [3.8852, 15.6449, -4.5737], [-5.8064, 10.0632, -5.5042], [1.9305, 7.8054, -0.3969], [1.9467, 7.8159, -9.7059], [1.9249, 18.9879, -4.5528], [-7.7384, 13.4062, -5.5339], [1.9267, 16.7961, -10.5076], [1.9317, 5.5742, 0.4297], [1.9383, 5.5847, -4.577], [1.937, 16.7532, -5.5122], [1.9409, 14.5272, -0.4105], [1.9388, 14.5384, -9.7093], [-7.7383, 8.9462, -4.5468], [1.9168, 3.3542, -5.5083], [0.0083, 20.158, -10.5258], [-0.0109, 8.9281, 0.3917], [0.0055, 8.9248, -4.5739], [-0.0065, 8.9396, -15.6105], [-0.0079, 6.7123, -10.5046], [-0.004, 17.9045, -9.6718], [-0.0023, 6.7248, 5.5446], [0.0021, 6.6986, -5.5496], [7.8142, 6.6883, -10.5449], [-1.937, 12.2894, 0.3931], [-1.9283, 12.2908, -4.5553], [-1.9375, 12.2818, -15.61], [-1.9708, 10.0456, -10.5075], [7.75, 15.652, 0.4295], [-1.9286, 10.0562, 5.5294], [-1.9286, 10.0577, -5.5123], [-3.8789, 13.3905, -10.5092], [5.8497, 7.8077, -9.6946], [-3.8785, 13.4048, 5.5208], [-3.8743, 13.3835, -5.5158], [-3.8781, 11.1778, -0.3983], [-3.8962, 11.1633, -9.6718], [5.7867, 5.5828, -4.5619], [5.8115, 16.7609, -5.5496], [-5.8006, 14.6002, -0.4533], [3.8646, 8.9346, 0.3963], [3.8706, 8.9269, -4.5739], [3.8552, 8.9368, -15.6158], [3.902, 6.7149, -10.5214], [-5.8069, 12.3344, 0.3881], [-5.8166, 12.2986, -4.5584], [3.8666, 6.7018, -5.5425], [-7.7086, 6.689, -10.1559], [1.9366, 12.2899, 0.3865], [1.9404, 12.2878, -4.5762], [1.9341, 12.2911, -15.5956], [1.9384, 10.0524, -10.5093], [-7.7249, 15.584, 0.5016], [1.9901, 10.076, 5.4318], [1.9368, 10.0508, -5.5308], [0.0541, 4.416, -0.4385], [0.0001, 15.6446, 0.3931], [0.0032, 15.6367, -4.5552], [0.0067, 15.6492, -15.61], [0.0061, 13.4044, -10.5181], [-0.0118, 2.2456, 0.5103], [-0.1201, 13.4774, 5.379], [0.0003, 13.4079, -5.5232], [5.8342, 10.0397, -10.5091], [-3.8675, 15.6409, 0.4183], [-3.8762, 15.6457, -4.6812], [5.8014, 10.0585, -5.5137], [3.8751, 13.4071, -10.5093], [-5.7474, 7.8407, -9.6052], [3.8811, 13.3511, 5.4315], [3.876, 13.4093, -5.5307], [-1.9254, 7.7908, -0.415], [-1.9739, 7.8047, -9.7185], [-1.9475, 18.9997, -4.5586], [7.741, 13.4123, -5.5425], [-5.4869, 16.5767, -3.0769], [-5.807, 5.5915, -7.6398], [0.0152, 11.1733, -17.7454], [-1.9638, 16.7806, -2.4109], [-1.9476, 5.6129, -7.6952], [-1.8649, 3.3157, -2.4521], [7.7301, 8.9451, -7.6469], [-3.9925, 8.8625, -12.5319], [-3.8473, 8.9639, -7.6393], [-3.8598, 6.6921, -2.4181], [5.8181, 12.2811, -7.6821], [-5.8157, 10.0715, -2.405], [3.8756, 15.6466, -7.6872], [-7.7324, 13.5544, -2.4253], [1.9253, 18.9616, -7.6392], [1.9498, 16.7654, -2.4156], [1.9386, 5.587, -7.6741], [1.6334, 1.2974, -2.8243], [-7.73, 8.9276, -7.6389], [-0.0184, 8.9435, -12.5114], [-0.0009, 8.9324, -7.6872], [0.0411, 6.6251, -2.4371], [-0.0048, 6.6934, 2.4316], [-1.9498, 12.277, -12.519], [-1.9283, 12.2874, -7.6804], [-1.9327, 10.0406, -2.4157], [-1.9302, 10.055, 2.4324], [-3.9027, 13.4219, -2.4107], [-3.8956, 13.4076, 2.4114], [5.8948, 16.7638, -2.437], [5.8127, 5.6005, -7.6749], [3.8864, 8.9395, -12.5244], [3.8848, 8.9329, -7.6821], [3.8258, 6.6365, -2.4297], [-5.8154, 12.2854, -7.6735], [1.939, 12.2885, -12.5165], [1.9409, 12.2874, -7.6843], [1.9379, 10.0378, -2.4327], [1.8995, 10.0404, 2.3718], [0.0048, 15.6622, -12.519], [0.0063, 15.6383, -7.6803], [0.0035, 13.406, -2.4244], [-0.0035, 13.4099, 2.3859], [5.8082, 10.0546, -2.4224], [-3.8404, 15.6253, -7.7517], [3.8876, 13.4148, -2.4328], [3.8663, 13.4465, 2.3718], [7.7773, 13.4803, -2.4297], [-1.9353, 19.0056, -7.6736]]}}}, "along c": {"the hops in one period of r²SCAN's route, each in some orientation and sense": [30, 18, 24, 21, 20, 26, 20, 21, 24, 18, 30, 16, 17, 25, 22, 29, 15, 29, 22, 25, 17, 16], "limiting hop": {"r²SCAN": 30, "PBEsol": 30, "RPBE": 30}, "migration barrier, eV": {"r²SCAN": 3.62, "PBEsol": 3.43, "RPBE": 3.17, "spread": "0.45 eV, or 13% of their mean size"}, "activation energy, with its formation, eV": {"r²SCAN": 6.25, "PBEsol": 5.54, "RPBE": 5.38, "spread": "0.87 eV, or 15% of their mean size"}, "r²SCAN migration volume": 22.3, "rates": {"r²SCAN unstable mode, i THz": 2.2, "r²SCAN Vineyard prefactor from form 1, in the fixed cell, THz": 9.2, "prefactor with thermal expansion, as used, THz": 360.0, "log10 of the passages over one such saddle each way, per second, over the number of defects in the lowest form": {"100 °C": {"r²SCAN": -34.4, "PBEsol": -31.8, "RPBE": -28.3, "spread": 6.1}, "300 °C": {"r²SCAN": -17.3, "PBEsol": -15.6, "RPBE": -13.4, "spread": 3.9}, "400 °C": {"r²SCAN": -12.6, "PBEsol": -11.1, "RPBE": -9.2, "spread": 3.4}}}, "log10 of the defect's own diffusion coefficient at 300 °C, in cm²/s": {"r²SCAN": -31.8, "PBEsol": -30.3, "RPBE": -27.9}, "limiting saddle, in r²SCAN": {"moving atoms": [{"element": "Ca", "off the straight line": 0.92, "neighbours": {"Si": "1 at 2.55, 1 at 2.59, 1 at 2.85, 1 at 2.88, 1 at 2.97, 1 at 3.08, 1 at 3.26"}}, {"element": "Si", "off the straight line": 0.19, "neighbours": {"Si": "1 at 2.37, 1 at 2.45, 1 at 2.53", "Ca": "1 at 2.85"}}], "structure": {"elements, in order": "Si101Ca48", "positions": [[3.8186, 11.1857, -0.3851], [3.885, 11.1327, -9.6749], [-5.7799, 5.5723, -4.5838], [-5.8072, 16.7231, -5.4454], [-0.1024, 11.2365, -0.3904], [0.0046, 11.1555, -9.6718], [0.0352, 11.1623, -14.7254], [-0.0414, 11.197, 4.5967], [-2.003, 16.7553, -10.5144], [-1.9331, 5.5861, 0.4118], [-1.9002, 5.6073, -4.4914], [-1.9402, 16.7563, -5.5357], [-1.8384, 14.6467, -0.3485], [-1.9414, 14.5148, -9.692], [7.7074, 8.903, -4.6279], [-1.913, 3.3836, -5.4859], [5.8501, 14.5107, -0.4085], [-3.885, 8.9188, 0.4387], [-3.876, 8.945, -4.5513], [-3.8685, 8.9169, -15.6429], [-3.8236, 6.908, -10.6444], [5.7553, 12.2851, 0.4378], [5.815, 12.2905, -4.5549], [-3.8326, 6.7116, -5.4829], [-5.8055, 10.0805, -10.5028], [3.9245, 15.6299, 0.418], [3.8714, 15.6462, -4.5732], [-5.8145, 10.0897, -5.4734], [1.9182, 7.8598, -0.3745], [1.9443, 7.8179, -9.68], [1.9537, 18.9936, -4.5996], [-7.7212, 13.3999, -5.5795], [1.6036, 16.3492, -10.613], [1.9346, 5.6148, 0.425], [1.9806, 5.568, -4.5236], [1.948, 16.7604, -5.5412], [1.9845, 14.534, -0.4], [1.8858, 14.3283, -9.5425], [-7.7585, 8.9135, -4.6039], [1.9388, 3.3372, -5.4869], [0.2392, 20.0139, -10.5346], [-0.0359, 8.9895, 0.4245], [-0.0059, 8.9628, -4.5252], [0.0266, 8.9268, -15.6695], [0.0049, 6.7143, -10.486], [-0.0326, 17.8025, -9.7138], [0.0121, 6.758, 5.5168], [0.0653, 6.7298, -5.4249], [7.7674, 6.674, -10.4965], [-2.0717, 12.3577, 0.4619], [-1.9174, 12.2816, -4.5443], [-1.8952, 12.2567, -15.6919], [-1.8843, 10.0957, -10.532], [7.8819, 15.5466, 0.2879], [-1.9579, 10.0695, 5.5393], [-1.9367, 10.0544, -5.5138], [-3.877, 13.4076, -10.5038], [5.8202, 7.7911, -9.6935], [-3.8585, 13.4133, 5.4669], [-3.8366, 13.408, -5.4444], [-3.9661, 11.086, -0.4865], [-3.8438, 11.1684, -9.6996], [5.8346, 5.5863, -4.6052], [5.7844, 16.7666, -5.5474], [3.8653, 8.9534, 0.4245], [3.8671, 8.9333, -4.5558], [3.8872, 8.9272, -15.679], [3.8757, 6.6946, -10.506], [-6.2203, 11.9743, -0.1626], [-5.7984, 12.3618, -4.5298], [3.8961, 6.6993, -5.5116], [-7.7182, 6.6377, -10.4712], [1.8734, 12.3108, 0.4262], [1.9443, 12.3034, -4.5505], [1.9759, 12.2724, -15.6719], [1.9445, 10.0444, -10.5099], [1.8521, 10.0277, 5.5103], [1.9323, 10.0516, -5.4798], [0.011, 4.4701, -0.3912], [0.1012, 15.6561, 0.4751], [0.0032, 15.6449, -4.5929], [-0.0063, 15.6422, -15.6374], [-0.0192, 13.3459, -10.486], [0.0253, 2.236, 0.4113], [0.005, 13.4142, 5.5833], [0.0051, 13.3965, -5.5166], [5.8163, 10.0299, -10.5064], [-3.44, 16.1444, 0.602], [-3.8499, 15.6296, -4.5265], [5.7877, 10.0591, -5.5296], [3.8507, 13.3696, -10.4684], [-5.7967, 7.837, -9.7137], [3.8747, 13.3809, 5.5718], [3.881, 13.4174, -5.5165], [-1.9423, 7.8309, -0.3865], [-1.9181, 7.9031, -9.7136], [-1.9132, 18.9917, -4.5997], [7.7354, 13.4294, -5.514], [-8.5423, -8.4443, 7.1902], [-6.3269, -9.0468, 7.7859], [-7.4602, -6.805, 10.3701], [-5.7686, 16.5274, -2.317], [-5.6812, 5.5368, -7.7006], [0.0051, 11.14, 7.6916], [0.1227, 11.1238, -17.8706], [-1.9703, 16.7469, -2.4294], [-1.6978, 5.6521, -7.496], [-1.935, 3.3344, -2.4136], [7.7418, 8.9284, -7.6972], [-3.8558, 9.0117, -12.5813], [-3.8537, 8.9158, -7.6627], [-3.8732, 6.7129, -2.3993], [5.8043, 12.2893, -7.6563], [-5.9029, 10.0245, -2.4486], [3.8861, 15.6968, -7.7213], [2.0038, 18.967, -7.7501], [1.9262, 16.7577, -2.4358], [2.0129, 5.5855, -7.6299], [1.9627, 3.2961, -2.3796], [-7.7153, 8.9414, -7.684], [0.01, 8.9283, -12.5527], [0.0114, 8.942, -7.6461], [0.014, 6.7181, -2.3749], [-0.0127, 6.7319, 2.4124], [-1.9311, 12.2771, -12.5627], [-1.9322, 12.2865, -7.645], [-1.9924, 10.1222, -2.4242], [-2.0094, 10.1341, 2.4387], [-4.6286, 13.9621, -0.1308], [5.8057, 16.7724, -2.448], [5.8754, 5.5439, -7.7121], [3.8902, 8.9214, -12.5672], [3.8806, 8.9122, -7.6564], [3.8698, 6.7168, -2.4104], [-5.7591, 12.2973, -7.6736], [1.932, 12.2772, -12.5457], [1.9497, 12.2035, -7.6015], [1.8889, 10.0924, -2.3893], [1.9082, 10.0779, 2.4261], [-0.1687, 15.5534, -12.6262], [0.0033, 15.6143, -7.6601], [-0.0733, 13.4349, -2.4154], [-0.1059, 13.4303, 2.4664], [5.7582, 10.0581, -2.4239], [-3.8734, 15.6161, -7.6329], [3.8823, 13.4191, -2.4225], [3.8295, 13.3921, 2.4679], [7.8032, 13.4354, -2.4153], [-1.93, 18.96, -7.6802]]}}}}, "for reference, copper's vacancy, calculated alike": {"migration barrier, eV": {"r²SCAN": 0.81, "PBEsol": 0.82, "RPBE": 0.69}, "activation energy, with its formation, eV": {"r²SCAN": 1.96, "PBEsol": 2.07, "RPBE": 1.68}}, "doubts": ["Some of these results are doubtful; see the notes after them."], "notes_on_the_results": {"doubts": ["The potential's search left paths untried or unsettled that might be lower."]}, "run_times": ["r²SCAN relaxation of the crystal, and its stresses in each functional, in our DFT code (6 atoms): 189 s on 16 vCPUs (AMD EPYC).", "r²SCAN relaxation in our DFT code (96 atoms): 13 s on 16 vCPUs (AMD EPYC).", "r²SCAN single point, with a search for lower electronic states, in our DFT code (96 atoms): 115 s on 16 vCPUs (AMD EPYC).", "PBEsol single point, with a search for lower electronic states, in our DFT code (96 atoms): 64 s on 16 vCPUs (AMD EPYC).", "RPBE single point, with a search for lower electronic states, in our DFT code (96 atoms): 92 s on 16 vCPUs (AMD EPYC).", "r²SCAN vibrations in our DFT code, 6 runs (95 to 150 atoms): 14 to 197 s each on one H200.", "search for forms and paths on a learned potential, 2 runs (95 to 149 atoms): 6,310 to 17,115 s each on 16 vCPUs (AMD EPYC, Intel Xeon).", "r²SCAN single points on proposed structures in our DFT code, 7 runs (95 atoms): 6 to 16 s each on one H200.", "r²SCAN relaxation in our DFT code, 10 runs (95 to 150 atoms): 7 to 13 s each on one H200.", "r²SCAN climbing-image elastic band in our DFT code, 9 runs (95 atoms): 16 to 36 s each on one H200.", "r²SCAN single point, with a search for lower electronic states, in our DFT code, 13 runs (95 to 150 atoms): 11 to 23 s each on one H200.", "PBEsol single point, with a search for lower electronic states, in our DFT code, 13 runs (95 to 150 atoms): 9 to 18 s each on one H200.", "RPBE single point, with a search for lower electronic states, in our DFT code, 13 runs (95 to 150 atoms): 10 to 24 s each on one H200.", "search for forms and paths on a learned potential (95 atoms): 7,835 s on 32 vCPUs (AMD EPYC).", "r²SCAN single points on proposed structures in our DFT code, 12 runs (95 to 149 atoms): 11 to 23 s each on one H100.", "r²SCAN relaxation in our DFT code, 46 runs (95 to 149 atoms): 8 to 20 s each on one H100.", "r²SCAN climbing-image elastic band in our DFT code, 71 runs (95 to 149 atoms): 17 to 123 s each on one H100.", "r²SCAN single point, with a search for lower electronic states, in our DFT code, 56 runs (149 atoms): 13 to 33 s each on one H100.", "PBEsol single point, with a search for lower electronic states, in our DFT code, 56 runs (149 atoms): 11 to 27 s each on one H100.", "RPBE single point, with a search for lower electronic states, in our DFT code, 56 runs (149 atoms): 11 to 25 s each on one H100.", "r²SCAN vibrations, for some of the atoms, in our DFT code, 42 runs (149 atoms): 111 to 166 s each on one H100."]}